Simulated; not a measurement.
{"series": "Adsorption of single atoms on α-cristobalite SiO₂(101) with 2.4 OSiMe₃ and 2.4 OH per nm²", "what_changes": "the element", "about": "These values are gathered from the members' own records, and the series may have further members that aren't given here. A pair of members is compared in the methods that have both. The methods disagree on it if two put it in opposite orders, each by more than any stated margin, and it's otherwise too close to tell if one is within that margin. Signs are counted likewise. A percentage is null where the mean size is within the margin. Agreement between methods doesn't show that they're right.", "quantities": [{"quantity": "adsorption energy, in eV", "methods_and_checks": ["Plane-wave PAW DFT, with one adsorbate in a periodic slab's cell. A learned potential proposed the poses, r²SCAN+rVV10 relaxed the best, and the other functionals took its lowest structure, which they relaxed again on metals and left as it was elsewhere, so another form may be lower in them. Each value is for the lowest structure found in which the adsorbate stays whole, counted from the clean slab and the free adsorbate, and is negative for binding. A member that reacted in every start, or in effect in its lowest structure, is missing. Reactions weren't searched for and no barrier was calculated, so a member with no remark on a lower product may be only metastable too. Members can also differ in their cell, as each one's coverage shows, and unlike surfaces in their slab's thickness and in how fully they're ended."], "members": [{"member": "H", "note": "0.6 per nm²; no bond to the surface, reaching below the outermost atoms; the search also met a lower product of a reaction, at -1.11 eV in r²SCAN+rVV10; its class is unchecked against measurements", "r²SCAN+rVV10": -0.12, "rev-vdW-DF2": -0.12, "RPBE-D3": -0.05, "HSE06-D3": -0.05, "ωB97M-V": 0.03}, {"member": "N", "note": "0.6 per nm²; hydrogen-bonded, reaching below the outermost atoms; the search also met a lower product of a reaction, at -3.65 eV in r²SCAN+rVV10; its class is unchecked against measurements", "r²SCAN+rVV10": -0.15, "rev-vdW-DF2": -0.15, "RPBE-D3": -0.11, "HSE06-D3": -0.1, "ωB97M-V": -0.13}, {"member": "O", "note": "0.6 per nm²; O bonded to the surface's Si at 1.68 Å, hydrogen-bonded, with 1 Si–O bond of the slab opened, reaching below the outermost atoms; the search also met a lower product of a reaction, at -5.64 eV in r²SCAN+rVV10; its class is unchecked against measurements; its own record has a doubt", "r²SCAN+rVV10": -1.49, "rev-vdW-DF2": -1.94, "RPBE-D3": -1.59, "HSE06-D3": -1.27, "ωB97M-V": -1.38}, {"member": "F", "note": "0.6 per nm²; F bonded to the surface's Si at 1.69 Å, hydrogen-bonded, reaching below the outermost atoms; the search also met a lower product of a reaction, at -3.54 eV in r²SCAN+rVV10; its class is unchecked against measurements; its own record has a doubt", "r²SCAN+rVV10": -1.33, "rev-vdW-DF2": -1.64, "RPBE-D3": -1.28, "HSE06-D3": -0.85, "ωB97M-V": -0.69}, {"member": "S", "note": "0.6 per nm²; S bonded to the surface's O at 1.81 Å, hydrogen-bonded, reaching below the outermost atoms; the search also met a lower product of a reaction, at -3.31 eV in r²SCAN+rVV10; its class is unchecked against measurements; its own record has a doubt", "r²SCAN+rVV10": -0.66, "rev-vdW-DF2": -0.87, "RPBE-D3": -0.5, "HSE06-D3": -0.72, "ωB97M-V": -0.71}, {"member": "Cl", "note": "0.6 per nm²; Cl partly bonded to the surface's H at 1.78 Å, hydrogen-bonded, reaching below the outermost atoms; the search also met a lower product of a reaction, at -1.46 eV in r²SCAN+rVV10; its class is unchecked against measurements", "r²SCAN+rVV10": -0.64, "rev-vdW-DF2": -0.71, "RPBE-D3": -0.54, "HSE06-D3": -0.44, "ωB97M-V": -0.15}], "agreement": {"margin": 0.05, "all methods": {"on_each_member's_sign": {"agree": 5, "disagree": 0, "too_close_to_tell": 1}, "on_each_pair's_order": {"agree": 11, "disagree": 0, "too_close_to_tell": 4}}, "rev-vdW-DF2 against r²SCAN+rVV10": {"on_each_member's_sign": {"agree": 6, "disagree": 0}, "on_each_pair's_order": {"agree": 13, "disagree": 0, "too_close_to_tell": 2}, "mean_difference": -0.173, "mean_absolute_difference_as_percent_of_the_mean_size": 23.7, "mean_absolute_difference_in_changes_between_members_as_percent_of_their_mean_size": 31.9}, "RPBE-D3 against r²SCAN+rVV10": {"on_each_member's_sign": {"agree": 5, "disagree": 0, "too_close_to_tell": 1}, "on_each_pair's_order": {"agree": 13, "disagree": 0, "too_close_to_tell": 2}, "mean_difference": 0.0533, "mean_absolute_difference_as_percent_of_the_mean_size": 11.8, "mean_absolute_difference_in_changes_between_members_as_percent_of_their_mean_size": 14.4}, "HSE06-D3 against r²SCAN+rVV10": {"on_each_member's_sign": {"agree": 5, "disagree": 0, "too_close_to_tell": 1}, "on_each_pair's_order": {"agree": 13, "disagree": 0, "too_close_to_tell": 2}, "mean_difference": 0.16, "mean_absolute_difference_as_percent_of_the_mean_size": 24.6, "mean_absolute_difference_in_changes_between_members_as_percent_of_their_mean_size": 32.1}, "ωB97M-V against r²SCAN+rVV10": {"on_each_member's_sign": {"agree": 5, "disagree": 0, "too_close_to_tell": 1}, "on_each_pair's_order": {"agree": 11, "disagree": 0, "too_close_to_tell": 4}, "mean_difference": 0.227, "mean_absolute_difference_as_percent_of_the_mean_size": 33.3, "mean_absolute_difference_in_changes_between_members_as_percent_of_their_mean_size": 47.1}}}]}